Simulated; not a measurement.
{"property": "segregation of a dopant, solute or vacancy to a planar fault", "host": "InAs", "host_structure": "zinc-blende", "fault": "intrinsic stacking fault on (1 1 1)", "guest": "Te on a site of As, at a charge of +1", "series": ["Guests on sites of As at the intrinsic stacking fault on (1 1 1) in zinc-blende InAs"], "definition": "A segregation energy is that of the cell with the guest at a site, less that with it at the reference, 13.7 Å from the fault's middle. A negative one means that the fault binds the guest. The cell has a uniform background of opposite charge, and no free carriers. The record is for this charge alone, which needn't be the stable one. The fault is polar: in r²SCAN an electron's potential energy steps by +0.029 eV across it, as the height rises towards the cation face. So a positive guest lies 0.029 eV higher anywhere below the fault, until free carriers screen the step. Its energies are shifted to count from the crystal on the other side, with the repeated cell's own field taken out. Every method takes r²SCAN's step, so they agree more than they otherwise would. ", "method": "r²SCAN in VASP 6.6.1, with plane waves and PAW, in a fixed periodic cell of 192 sites, in which the faults lie 28 Å apart and the guest 15.0 Å from its images. The learned potential PET-MAD, which knows no charge, relaxed 20 starts, with the guest or its neighbours pushed off each site. r²SCAN relaxed every atom, from each ideal site, shaken and without symmetry. It took the PAW files As, In and Te_GW, and our own optimiser moved the atoms. Any Bader charges are critic2's, on VASP's grid, and any moments are within the PAW spheres. The plane waves had a cutoff of 350 eV, with Gaussian smearing of 0.01 eV, and energies are taken to zero width. The k-mesh was 2×2×1, shifted off Γ. Each final structure was run with and without spin, unless it had closed shells and a gap of over 0.4 eV, and the lower state kept. HSE06 and PBEsol repeated the main sites as single points on r²SCAN's structures, at 350 and 350 eV. The structures were scaled by 0.999 for PBEsol, which brings the pure host to that functional's own volume. HSE06 began from r²SCAN's spin, at the one k-point (¼, ¼, ¼) and with a coarser grid for the orbitals, and its energies add r²SCAN's change from those to its own mesh and grid. There is no spin–orbit coupling, and no vibration or temperature. Neighbours are listed out to 3.24 Å, or to 1.22 times the nearest one's distance if that is more. The clean fault's and the perfect crystal's values are from smaller cells, with their own meshes and cutoffs. VASP's warning BRMIX is harmless where it comes from starting a charged cell with neutral atoms' densities.", "known_errors": "No segregation energy has been checked against a measurement. Wider or longer cells moved ten guests' energies by 0.003 eV (3%) on average, and at most by 0.019. A search with about three times the starts, and harder shakes, changed one of 32 cases drawn at random by over 0.01 eV: an interstitial H, by 0.08. None of those guests had a lone pair. Any checks and tests that are quoted were made in another program, our DFT code, on like cells. On 33 cases in semiconductors, the two programs' segregation energies differed on average by 0.005 eV (2%) in r²SCAN and 0.004 (2%) in HSE06, and at most by 0.04 of 1.5 eV.", "segregation_energy_on_the_site_nearest_the_fault's_middle_eV": {"r2SCAN": -0.005, "HSE06": 0.0, "PBEsol": -0.005}, "agreement": "Every method is within 0.01 of zero.", "lowest_site_near_the_fault": {"height_ang": 3.11, "segregation_energy_eV": {"r2SCAN": -0.01, "HSE06": -0.009, "PBEsol": -0.009}}, "sites": [{"height_ang": -0.44, "segregation_energy_eV": {"r2SCAN": -0.005, "HSE06": 0.0, "PBEsol": -0.005}, "r2SCAN": {"without_the_guest": {"stacking": "hexagonal", "neighbours_ang": "3 In at 2.656, 1 In at 2.663"}, "neighbours_ang": "3 In at 2.902, 1 In at 2.907", "move_off_the_site_ang": 0.01, "bader_charge_e": -0.6, "gap_on_a_mesh_that_misses_the_band_edges_eV": 1.27}}, {"height_ang": 3.11, "segregation_energy_eV": {"r2SCAN": -0.01, "HSE06": -0.009, "PBEsol": -0.009}, "r2SCAN": {"without_the_guest": {"stacking": "hexagonal", "neighbours_ang": "3 In at 2.654, 1 In at 2.662"}, "neighbours_ang": "3 In at 2.900, 1 In at 2.908", "move_off_the_site_ang": 0.0, "bader_charge_e": -0.6, "gap_on_a_mesh_that_misses_the_band_edges_eV": 1.29}}, {"height_ang": -3.99, "segregation_energy_eV": {"r2SCAN": 0.02}, "r2SCAN": {"without_the_guest": {"stacking": "cubic", "neighbours_ang": "4 In at 2.656"}, "neighbours_ang": "4 In at 2.901", "move_off_the_site_ang": 0.01, "bader_charge_e": -0.6, "gap_on_a_mesh_that_misses_the_band_edges_eV": 1.24}}, {"height_ang": -11.07, "segregation_energy_eV": {"r2SCAN": 0.029}, "r2SCAN": {"without_the_guest": {"stacking": "cubic", "neighbours_ang": "4 In at 2.654"}, "neighbours_ang": "4 In at 2.900", "move_off_the_site_ang": 0.0, "bader_charge_e": -0.6, "gap_on_a_mesh_that_misses_the_band_edges_eV": 1.2}}, {"height_ang": 13.72, "role": "the reference", "stands_at_eV": 0.0, "r2SCAN": {"without_the_guest": {"stacking": "cubic", "neighbours_ang": "4 In at 2.654"}, "neighbours_ang": "4 In at 2.899", "move_off_the_site_ang": 0.0, "bader_charge_e": -0.6, "gap_on_a_mesh_that_misses_the_band_edges_eV": 1.2}}], "clean_fault_r2SCAN": {"energy_mJ_per_m2": 27.8, "expansion_along_the_normal_ang": 0.015, "volume_for_each_site_ang3": 28.82}, "perfect_crystal_r2SCAN": {"space_group": "F-43m (216)", "unstrained_cell_to_which_the_indices_refer": {"a_ang": 6.131, "b_ang": 6.131, "c_ang": 6.131, "alpha": 90.0, "beta": 90.0, "gamma": 90.0}, "bulk_modulus_at_fixed_shape_and_sites_GPa": 59, "unstrained_gap_on_its_own_denser_mesh_eV": 0.04}, "structures_r2SCAN": {"about": "The atoms are those nearest the guest, in Å from it, with z along the fault's normal.", "cell_ang": [[13.006, -7.509, 0.0], [0.0, 15.018, 0.0], [0.0, 0.0, 28.333]], "at_a_height_of_-0.44_ang": ["Te 0.000 0.000 0.000", "In 2.367 1.366 0.974", "In 0.000 -2.734 0.976", "In -2.367 1.367 0.975", "In 0.002 0.002 -2.907", "As -2.201 -3.783 -0.006", "As -4.376 -0.016 -0.006", "As 2.175 3.799 -0.006", "As 4.377 -0.016 -0.006", "As 2.202 -3.783 -0.006", "As -2.174 3.799 -0.007", "As 0.001 -2.541 -3.577", "As 2.203 1.273 -3.577", "As -2.201 1.272 -3.577", "As -2.183 1.262 3.600", "As 2.187 1.262 3.600", "As 0.002 -2.523 3.601", "In 0.002 0.001 4.433"], "at_the_reference": ["Te 0.000 0.000 0.000", "In -2.365 -1.366 0.973", "In 0.001 2.731 0.972", "In 2.365 -1.365 0.972", "In 0.002 0.001 -2.901", "As -4.375 0.013 -0.010", "As 2.200 3.782 -0.010", "As 4.376 0.014 -0.010", "As -2.176 -3.796 -0.010", "As 2.176 -3.797 -0.010", "As -2.200 3.783 -0.010", "As -2.201 1.271 -3.568", "As 0.000 -2.543 -3.567", "As 2.203 1.272 -3.568", "As -0.001 2.514 3.591", "As 2.177 -1.257 3.591", "As -2.177 -1.257 3.591"]}, "run_times": ["r²SCAN relaxation of the perfect crystal, in VASP (2 atoms): 139 s on 16 vCPUs (AMD EPYC).", "r²SCAN relaxation of a fault, with single points of it and of the perfect crystal, in VASP, 2 runs (16 to 28 atoms): 176 to 426 s each on 32 vCPUs (AMD EPYC).", "a search of a guest's sites and forms on the learned potential PET-MAD (192 atoms): 89 s on 16 vCPUs (AMD EPYC).", "r²SCAN runs of the wide cell without a guest, in VASP, 2 runs (192 atoms): 746 to 2,440 s each on 32 vCPUs (AMD EPYC).", "r²SCAN relaxation and single point of a guest at one site, in VASP, 5 runs (192 atoms): 1,804 to 2,329 s each on 32 vCPUs (AMD EPYC, Intel Xeon).", "HSE06 single points on r²SCAN's structures, in VASP, 3 runs (192 atoms): 4,056 to 4,956 s each on 32 vCPUs (AMD EPYC).", "PBEsol search for the perfect crystal's volume, in VASP (2 atoms): 15 s on 16 vCPUs (AMD EPYC).", "PBEsol single points on r²SCAN's structures, in VASP, 3 runs (192 atoms): 455 to 548 s each on 32 vCPUs (AMD EPYC)."]}